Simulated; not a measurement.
{"reaction": "MoF6 + Si2H6 → MoHF5 + SiH3SiH2F", "what": "Exchange of ligands in the gas: F on Mo changes places with H on the Si of Si2H6.", "about": "One reaction of two uncharged molecules in the gas. The first is a precursor for atomic layer or chemical vapour deposition, a fragment of one or the product of its earlier exchanges, and the other a co-reactant, etchant, by-product or radical that it may meet. Such reactions run where doses overlap, and are only analogues of those on a surface. The reaction was listed by rule, so the same pair may react faster in another way, and its molecules may never have been made. Each is taken as a monomer, though some, such as BH3 and many of Al's, dimerise. Formulas show which atoms are joined, and no multiple bonds.", "method": {"program": "PySCF 2.15.1, in Gaussian basis sets with density fitting. Elements beyond Kr have scalar-relativistic core potentials, and lighter ones no relativity.", "search": "The learned potential OrbMol-v2 searched each molecule's shapes, conformers and spins. It sought the path from random guesses with the bonds half made, and by drawing the free molecules together, and followed each saddle down on both sides. Isomers of one complex are taken to interconvert freely.", "structures": "The lowest few forms of each molecule and the lowest path's saddles were relaxed in ωB97X-D3(BJ), in def2-TZVP with def2-SVP on C and H. So were that path's intermediates, and the reactants' complex and the deepest one where the potential binds them by over 34 kJ/mol, in one whole spin. That functional also gave the harmonic vibrations (by finite differences), the dipoles, the Mayer bond orders and the Hirshfeld charges, whose free atoms are spherical, spin-restricted Hartree–Fock ones.", "energies": "Single points on those structures in def2-TZVPD, with no counterpoise correction. ωB97M-V is the main method, and each molecule has the spin that is lowest in it. Open shells are unrestricted, and so is a singlet saddle, pair's complex or molecule with a partly filled d shell, where ωB97X-D3(BJ) finds that lower. Those states were tested for stability only in that functional, from which the others start. The d⁰ molecules of Cr, Ru and Os were tested too, unless a doubt says otherwise, but are taken as open shells only where all four functionals prefer that by 8 kJ/mol or more, since exact exchange favours it. Other singlet molecules are restricted and untested. r²SCAN has no exact exchange, and usually puts barriers too low. Spin–orbit coupling is left out, but for the levels of free O, OH and halogen atoms, which are from separate first-order PBE0 runs in our DFT code.", "CCSD(T)": "On restricted Hartree–Fock orbitals with a frozen core, in def2-TZVPP, plus MP2's change on going to def2-QZVPP. It isn't extrapolated to a complete basis. Transition metals' outer s and p shells, and the d shells of Ga to Br and In to I, are correlated in these valence bases with no counterpoise correction, which overbinds their saddles and complexes (by up to 26 kJ/mol, or 39%, in a few tests in MP2).", "thermal_terms": "Ideal gases at 1 bar, of rigid rotors with unscaled harmonic vibrations, each in one conformer. The entropy of modes under about 100 cm⁻¹ is damped by Grimme's formula. All the methods share these terms.", "rates": "Transition-state theory from the free reactants over each saddle, with Eckart's tunnelling. That is in series with their meeting, as hard spheres 5 Å across, and with the products' parting, by detailed balance with such a meeting (or for a single product, with its falling apart at kT/h). They're forward rates, in the limit of high pressure, with any complex in a steady state. An error of 10 kJ/mol changes one eightfold at 300 °C. The shared entropies' error can be tenfold too, and isn't in the spread."}, "known_errors": ["Against measurements on small molecules, ωB97M-V missed three of our five marks. Its reaction enthalpies are off by 7 kJ/mol on average (8%) in 27 cases with no transition metal, which passed, and by 20 (24%) in 14 with one, which missed. Its 16 rates of abstraction are off threefold on average, which passed. Its 12 other rates are off twentyfold, and their changes between like cases by 106%, which missed. The worst are its only two of transition metals: Ti(NMe2)4 with NH3 is ten million times too slow, for no known reason, and Fe(CO)4 with H2, which changes spin, 20,000 times too fast. Its 20 activation energies are off by 7 kJ/mol (42%), which missed. In that order CCSD(T), which lacks that Ti case, is off by 6%, 16%, elevenfold, eightfold and 21%. Four more cases have no calculated rate. Nearly all the rates are of silanes and germanes, and none is of Mo, W, Ru, Rh or Ir, nor of an exchange between centres, a silylation, an addition to an oxo or a transfer of O.", "In 47 random cases with a rate, most of them small, a separate search from other random starts gave one over ten times higher in 1 (2%), by 300,000 times, and over ten times lower in 2.", "DFT refines only the potential's lowest saddle for a stage, unless that fails. "], "molecules": {"MoF6": {"spin": "singlet", "reacting_bonds": ["Mo–F 1.82 Å, order 0.97"], "charges_e": ["Mo +1.15"], "dipole_D": 0.0, "symmetry_number": 24}, "Si2H6": {"spin": "singlet", "reacting_bonds": ["Si–H 1.49 Å, order 0.95"], "charges_e": ["Si +0.20"], "dipole_D": 0.0, "symmetry_number": 6}, "MoHF5": {"spin": "singlet", "reacting_bonds": ["Mo–H 1.65 Å, order 0.92"], "charges_e": ["Mo +1.06"], "dipole_D": 0.94, "symmetry_number": 1}, "SiH3SiH2F": {"spin": "singlet", "reacting_bonds": ["Si–F 1.61 Å, order 1.06"], "charges_e": ["Si +0.33"], "dipole_D": 1.31, "symmetry_number": 1}}, "reaction_enthalpy_at_298_K_kJ_mol": {"ωB97M-V": -5.5, "PW6B95-D3(BJ)": -2.1, "PBE0-D3(BJ)": 4.2, "r²SCAN-D4": 24.6, "CCSD(T)": -7.5, "range": "32.1 kJ/mol, 366% of their mean size", "signs": "differ"}, "of_which_zero_point_kJ_mol": 4.8, "reaction_entropy_at_298_K_J_mol_K": 39.0, "ωB97M-V_reaction_free_energy_at_1_bar_kJ_mol": {"100 °C": -19.9, "200 °C": -23.4, "300 °C": -26.8, "400 °C": -30.2}, "paths": [{"whole_spin": "singlet", "tries": 128, "path": "The lowest found. A lower one may exist.", "stages": [{"saddle_between": "the reactants' complex and the products' complex, by descents on the potential, whose saddle is like this one", "imaginary_mode_cm-1": "237i", "enthalpy_over_the_free_reactants_at_298_K_kJ_mol": {"ωB97M-V": 88.0, "PW6B95-D3(BJ)": 78.8, "PBE0-D3(BJ)": 87.1, "r²SCAN-D4": 87.6, "CCSD(T)": 87.9, "range": "9.2 kJ/mol, 11% of their mean size", "signs": "agree"}, "of_which_zero_point_kJ_mol": 8.5, "entropy_at_298_K_J_mol_K": -150.9, "parting": ["Mo–F 2.03 Å, order 0.51", "Si–H 1.63 Å, order 0.42"], "forming": ["Mo–H 1.80 Å, order 0.52", "Si–F 2.00 Å, order 0.39"], "other_bonds_between_the_two": ["Mo–Si 3.02 Å, order 0.24"], "charge_on_the_first_reactants_atoms_e": -0.09, "structure_Å": "Mo 0.00 0.00 0.00; F -1.12 -0.80 1.23; F 0.78 -1.66 -0.01; F 0.28 -0.16 -2.01; F 0.22 1.07 1.47; F 1.70 0.61 -0.29; F -1.13 1.29 -0.62; Si -1.30 -1.32 -2.39; H -1.72 -0.23 -3.30; H -1.30 -0.95 -0.80; H -2.59 -1.98 -2.00; Si 0.11 -3.04 -3.06; H -0.59 -3.75 -4.15; H 0.30 -3.96 -1.91; H 1.42 -2.53 -3.53"}]}], "rates": {"°C": [100, 200, 300, 400], "log10_rate_constant_cm3_per_molecule_and_s": {"ωB97M-V": [-26.7, -24.0, -22.2, -21.0], "PW6B95-D3(BJ)": [-25.4, -23.0, -21.4, -20.2], "PBE0-D3(BJ)": [-26.6, -23.9, -22.1, -20.9], "r²SCAN-D4": [-26.6, -24.0, -22.2, -20.9], "CCSD(T)": [-26.7, -24.0, -22.2, -21.0], "range": [1.3, 1.0, 0.8, 0.8]}, "ωB97M-V_log10_chance_per_collision": [-17.2, -14.6, -12.8, -11.6], "ωB97M-V_limited_at_300_°C_by": "a saddle", "ωB97M-V_tunnelling_factor_at_the_highest_saddle": [1.0, 1.0, 1.0, 1.0]}, "run_times": ["search over shapes, conformers and spins, with the learned potential OrbMol-v2, 4 runs (7 to 8 atoms): 16 to 35 s each on 4 vCPUs (AMD EPYC, Intel Xeon).", "ωB97X-D3(BJ) relaxations and vibrations, and single points in four functionals, in PySCF, 2 runs (7 atoms): 222 to 287 s each on 8 vCPUs (AMD EPYC, Intel Xeon).", "ωB97X-D3(BJ) relaxations and vibrations, and single points in four functionals, in PySCF, 2 runs (8 atoms): 60 to 95 s each on 4 vCPUs (AMD EPYC).", "search for a reaction's path, with the learned potential OrbMol-v2, 2 runs (15 atoms): 323 to 391 s each on 16 vCPUs (AMD EPYC).", "ωB97X-D3(BJ) saddle search and vibrations, and single points in four functionals, in PySCF (15 atoms): 757 s on 16 vCPUs (AMD EPYC).", "CCSD(T) in a triple-zeta basis, and MP2 in that and a quadruple-zeta one, in PySCF (15 atoms): 6,085 s on 32 vCPUs (Intel Xeon).", "CCSD(T) in a triple-zeta basis, and MP2 in that and a quadruple-zeta one, in PySCF (7 atoms): 585 s on 16 vCPUs (AMD EPYC).", "CCSD(T) in a triple-zeta basis, and MP2 in that and a quadruple-zeta one, in PySCF, 2 runs (8 atoms): 59 to 89 s each on 4 vCPUs (AMD EPYC).", "CCSD(T) in a triple-zeta basis, and MP2 in that and a quadruple-zeta one, in PySCF (7 atoms): 765 s on 8 vCPUs (AMD EPYC)."]}